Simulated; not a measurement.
{"reaction": "Rh(CH2CHCH2)(CO)2 + CH3CH2I → Rh(CH2CHCH2)(C2H5)I(CO)2", "what": "Oxidative addition in the gas: the metal inserts into the C–I bond of CH3CH2I.", "abbreviations": {"CH2CHCH2": "allyl"}, "about": "One reaction of two uncharged molecules in the gas. The first is a precursor for atomic layer or chemical vapour deposition, a fragment of one or the product of its earlier exchanges, and the other a co-reactant, etchant, by-product or radical that it may meet. Such reactions run where doses overlap, and are only analogues of those on a surface. The reaction was listed by rule, so the same pair may react faster in another way, and its molecules may never have been made. Each is taken as a monomer, though some, such as BH3 and many of Al's, dimerise. Formulas show which atoms are joined, and no multiple bonds.", "method": {"program": "PySCF 2.15.1, in Gaussian basis sets with density fitting. Elements beyond Kr have scalar-relativistic core potentials, and lighter ones no relativity.", "search": "The learned potential OrbMol-v2 searched each molecule's shapes, conformers and spins. It sought the path from random guesses with the bonds half made, and by drawing the free molecules together, and followed each saddle down on both sides. Isomers of one complex are taken to interconvert freely.", "structures": "The lowest few forms of each molecule and the lowest path's saddles were relaxed in ωB97X-D3(BJ), in def2-TZVP with def2-SVP on C and H. So were that path's intermediates, and the reactants' complex and the deepest one where the potential binds them by over 34 kJ/mol, in one whole spin. That functional also gave the harmonic vibrations (by finite differences), the dipoles, the Mayer bond orders and the Hirshfeld charges, whose free atoms are spherical, spin-restricted Hartree–Fock ones.", "energies": "Single points on those structures in def2-TZVPD, with no counterpoise correction. ωB97M-V is the main method, and each molecule has the spin that is lowest in it. Open shells are unrestricted, and so is a singlet saddle, pair's complex or molecule with a partly filled d shell, where ωB97X-D3(BJ) finds that lower. Those states were tested for stability only in that functional, from which the others start. The d⁰ molecules of Cr, Ru and Os were tested too, unless a doubt says otherwise, but are taken as open shells only where all four functionals prefer that by 8 kJ/mol or more, since exact exchange favours it. Other singlet molecules are restricted and untested. r²SCAN has no exact exchange, and usually puts barriers too low. Spin–orbit coupling is left out, but for the levels of free O, OH and halogen atoms, which are from separate first-order PBE0 runs in our DFT code.", "thermal_terms": "Ideal gases at 1 bar, of rigid rotors with unscaled harmonic vibrations, each in one conformer. The entropy of modes under about 100 cm⁻¹ is damped by Grimme's formula. All the methods share these terms.", "rates": "Transition-state theory from the free reactants over each saddle, with Eckart's tunnelling. That is in series with their meeting, as hard spheres 5 Å across, and with the products' parting, by detailed balance with such a meeting (or for a single product, with its falling apart at kT/h). They're forward rates, in the limit of high pressure, with any complex in a steady state. An error of 10 kJ/mol changes one eightfold at 300 °C. The shared entropies' error can be tenfold too, and isn't in the spread."}, "known_errors": ["Against measurements on small molecules, ωB97M-V missed three of our five marks. Its reaction enthalpies are off by 7 kJ/mol on average (8%) in 27 cases with no transition metal, which passed, and by 20 (24%) in 14 with one, which missed. Its 16 rates of abstraction are off threefold on average, which passed. Its 12 other rates are off twentyfold, and their changes between like cases by 106%, which missed. The worst are its only two of transition metals: Ti(NMe2)4 with NH3 is ten million times too slow, for no known reason, and Fe(CO)4 with H2, which changes spin, 20,000 times too fast. Its 20 activation energies are off by 7 kJ/mol (42%), which missed. In that order CCSD(T), which lacks that Ti case, is off by 6%, 16%, elevenfold, eightfold and 21%. Four more cases have no calculated rate. Nearly all the rates are of silanes and germanes, and none is of Mo, W, Ru, Rh or Ir, nor of an exchange between centres, a silylation, an addition to an oxo or a transfer of O.", "In 47 random cases with a rate, most of them small, a separate search from other random starts gave one over ten times higher in 1 (2%), by 300,000 times, and over ten times lower in 2.", "DFT refines only the potential's lowest saddle for a stage, unless that fails. "], "molecules": {"Rh(CH2CHCH2)(CO)2": {"spin": "singlet", "charges_e": ["Rh +0.16"], "dipole_D": 2.03, "symmetry_number": 1}, "CH3CH2I": {"spin": "singlet", "reacting_bonds": ["C–I 2.13 Å, order 1.03"], "charges_e": ["C -0.08"], "dipole_D": 1.91, "symmetry_number": 1}, "Rh(CH2CHCH2)(C2H5)I(CO)2": {"search": "This form is from a further search, which made its ligands change places. It's 20 kJ/mol under the first search's in ωB97M-V, from which the path was sought.", "spin": "singlet", "reacting_bonds": ["Rh–C 2.11 Å, order 0.90", "Rh–I 2.74 Å, order 0.81"], "charges_e": ["Rh +0.34"], "dipole_D": 5.67, "symmetry_number": 1}}, "the_parted_bond_in_the_product": "C–I 4.83 Å, order 0.10", "reaction_enthalpy_at_298_K_kJ_mol": {"ωB97M-V": -39.4, "PW6B95-D3(BJ)": -32.0, "PBE0-D3(BJ)": -35.5, "r²SCAN-D4": -43.7, "range": "11.7 kJ/mol, 31% of their mean size", "signs": "agree"}, "of_which_zero_point_kJ_mol": 8.2, "reaction_entropy_at_298_K_J_mol_K": -187.2, "ωB97M-V_reaction_free_energy_at_1_bar_kJ_mol": {"100 °C": 30.8, "200 °C": 49.8, "300 °C": 68.7, "400 °C": 87.4}, "paths": [{"whole_spin": "singlet", "tries": 176, "path": "The lowest found. A lower one may exist.", "stages": [{"saddle_between": "the reactants' complex and the product, by descents in DFT", "imaginary_mode_cm-1": "464i", "enthalpy_over_the_free_reactants_at_298_K_kJ_mol": {"ωB97M-V": 145.1, "PW6B95-D3(BJ)": 135.1, "PBE0-D3(BJ)": 134.9, "r²SCAN-D4": 120.8, "range": "24.3 kJ/mol, 18% of their mean size", "signs": "agree"}, "of_which_zero_point_kJ_mol": 0.4, "entropy_at_298_K_J_mol_K": -177.2, "parting": ["C–I 2.56 Å, order 0.60"], "forming": ["Rh–C 2.63 Å, order 0.33", "Rh–I 2.76 Å, order 0.56"], "charge_on_the_first_reactants_atoms_e": 0.03, "structure_Å": "Rh 0.00 0.00 0.00; C 1.07 -1.71 1.08; H 1.40 -1.21 1.99; H 0.57 -2.67 1.21; C 1.65 -1.41 -0.16; H 1.53 -2.11 -0.99; C 2.11 -0.07 -0.42; H 2.47 0.15 -1.43; H 2.59 0.49 0.38; C -0.42 0.17 -1.86; O -0.64 0.16 -2.98; C -1.76 -0.46 0.63; O -2.78 -0.77 1.02; C 0.81 3.15 -0.66; H 1.07 2.53 -1.52; H 1.70 3.28 -0.02; H 0.52 4.16 -1.02; C -0.36 2.60 0.12; H -1.20 2.26 -0.47; H -0.73 3.29 0.89; I 0.49 1.49 2.27"}]}], "rates": {"°C": [100, 200, 300, 400], "log10_rate_constant_cm3_per_molecule_and_s": {"ωB97M-V": [-36.0, -31.6, -28.7, -26.7], "PW6B95-D3(BJ)": [-34.6, -30.5, -27.8, -25.9], "PBE0-D3(BJ)": [-34.6, -30.5, -27.8, -25.9], "r²SCAN-D4": [-32.6, -29.0, -26.5, -24.8], "range": [3.4, 2.6, 2.2, 1.9]}, "ωB97M-V_log10_chance_per_collision": [-26.4, -22.1, -19.2, -17.2], "ωB97M-V_limited_at_300_°C_by": "a saddle", "ωB97M-V_tunnelling_factor_at_the_highest_saddle": [1.1, 1.1, 1.1, 1.0]}, "doubts": ["A single product has to lose its energy in collisions, so at a reactor's low pressure the rate can be far lower, or the product may fall apart in another way.", "Only side-on paths were sought, and none by attack on the carbon's back or by radicals.", "Some of these results are doubtful; see the notes after them."], "notes_on_the_results": {"doubts": ["The product's values are for its lowest isomer, whose new ligands are 171° apart. The path may end in a higher isomer that has them side by side, and no way between the two was sought."]}, "run_times": ["search over shapes, conformers and spins, with the learned potential OrbMol-v2, 3 runs (8 to 21 atoms): 19 to 147 s each on 4 vCPUs (AMD EPYC).", "ωB97X-D3(BJ) relaxations and vibrations, and single points in four functionals, in PySCF (13 atoms): 844 s on 8 vCPUs (Intel Xeon).", "ωB97X-D3(BJ) relaxations and vibrations, and single points in four functionals, in PySCF (8 atoms): 100 s on 4 vCPUs (AMD EPYC).", "ωB97X-D3(BJ) relaxations and vibrations, and single points in four functionals, in PySCF, 2 runs (21 atoms): 2,369 to 3,762 s each on 16 vCPUs (AMD EPYC, Intel Xeon).", "search for a reaction's path, with the learned potential OrbMol-v2, 2 runs (21 atoms): 846 to 927 s each on 16 vCPUs (AMD EPYC, Intel Xeon).", "ωB97X-D3(BJ) saddle search and vibrations, and single points in four functionals, in PySCF (21 atoms): 4,332 s on 16 vCPUs (AMD EPYC).", "search for forms with the ligands in other places, with the learned potential OrbMol-v2 (21 atoms): 72 s on 4 vCPUs (AMD EPYC)."]}